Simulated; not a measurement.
{"formula": "La4InGe3", "space_group": "Pmm2", "property": "magnetic ground state among collinear orders", "method": {"name": "r²SCAN", "program": "dft", "known_error": "On metals with no moment on V to Ni or in an f shell in our tests, it told rightly whether a magnet has a net moment or is an antiferromagnet in 4 of 7, gave moments to 7 of 18 that have no magnetic order, and made weak magnets' moments several times too large. Its competing phases and elements may have used any of our builds. Put on one zero, their energies agreed within 0.13 meV per atom in nine of ten, but about one magnetic run in fifty ended in another state."}, "notes": ["The moments are spins alone, and a site's is that within a sphere whose radius is about 0.4 of its atom's shortest bond.", "A label such as La1 counts that element's sites, in the structure's order.", "The polarisation is averaged over about 0.1 eV.", "r²SCAN can give a metal moments that are too large, or that the real one lacks, and can choose the wrong order."], "caution": "Some of these results are doubtful; see the notes after them.", "structure": {"cell": {"a": 4.233, "b": 4.622, "c": 11.661}, "sites": [["La", "1a", 0, 0, 0], ["La", "1b", 0, 0.5, 0.4874], ["La", "1c", 0.5, 0, 0.273], ["La", "1d", 0.5, 0.5, 0.7824], ["In", "1a", 0, 0, 0.7047], ["Ge", "1b", 0, 0.5, 0.2086], ["Ge", "1c", 0.5, 0, 0.5514], ["Ge", "1d", 0.5, 0.5, 0.0634]], "relaxed_in": "r²SCAN", "starting_structure": "a guess, made by putting other elements into a known structure and scaling its cell"}, "values": {"magnetic_order": "ferrimagnetic", "kind_of_order_is_decided_in_this_method": false, "net_moment_μB_per_formula_unit": 0.0, "site_moments_μB": {"La1": 0.16, "La2": -0.15, "La3": -0.16, "La4": 0.15}, "spin_polarisation_at_fermi_level_percent": 6, "list_of_orders": [{"order": "the ground state's order (spins opposed in all of the La1–La3 pairs at 3.82 Å and all of the La2–La4 pairs at 4.04 Å)", "energy_meV_per_magnetic_atom": 0}, {"order": "spins opposed in all of the La1–La3 pairs at 3.82 Å and none of the La2–La4 pairs at 4.04 Å", "energy_meV_per_magnetic_atom": 0.3}, {"order": "another order (0.2 μB on only half of the La)", "energy_meV_per_magnetic_atom": 4.1}]}, "ground_state": {"method": "r²SCAN", "program": "dft", "energy_above_hull_meV_per_atom": 52}, "notes_on_the_results": {"notes": ["Another order lies about as low in the rougher runs, and the net moment is small, so the kind of order isn't decided.", "By their coarse meshes of k-points, the list's energies can be several meV off.", "Spins are opposed in all of the La1–La3 pairs at 3.82 Å and in none of the La2–La3 pairs at 4.01 Å.", "This is the lowest state found from 30 collinear starts. The list's distances and energies, per La, are from rougher runs with fewer k-points, on the structure relaxed from parallel spins. Some spins of a parallel start turned over by themselves, so there is no relaxed parallel state to compare with. The list leaves out further states, from +5.2 up."]}}